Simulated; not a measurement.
{"property": "segregation of a dopant, solute or vacancy to a planar fault", "host": "ZnSe", "host_structure": "zinc-blende", "fault": "coherent twin boundary on (1 1 1)", "guest": "Br on a site of Se, at a charge of +1", "series": ["Guests on sites of Se at the coherent twin boundary on (1 1 1) in zinc-blende ZnSe"], "definition": "A segregation energy is that of the cell with the guest at a site, less that with it at the reference, 7.8 Å from the fault's middle. A negative one means that the fault binds the guest. The twin is a rotated one, which keeps the crystal's polarity. The cell has a uniform background of opposite charge, and no free carriers. The record is for this charge alone, which needn't be the stable one. The fault is polar: in r²SCAN an electron's potential energy steps by +0.006 eV across it, as the height rises towards the cation face. So a positive guest lies 0.006 eV higher anywhere below the fault, until free carriers screen the step. Its energies are shifted to count from the crystal on the other side, with the repeated cell's own field taken out. Every method takes r²SCAN's step, so they agree more than they otherwise would.", "method": "r²SCAN, with plane waves and PAW, in a fixed periodic cell of 240 sites, in which the faults lie 16 Å apart and the guest 13.9 Å from its images. The learned potential PET-MAD, which knows no charge, relaxed 20 starts, with the guest or its neighbours pushed off each site. r²SCAN relaxed every atom, from each ideal site, shaken and without symmetry. The plane waves faded out smoothly about a cutoff of 450 eV, with Gaussian smearing of 0.01 eV, and energies are taken to zero width. The k-mesh was 2×2×1, shifted off Γ. The DFT code's search for lower electronic states ran on each final structure, and included magnetic ones. HSE06 and PBEsol repeated the main sites as single points on r²SCAN's structures, at 300 and 300 eV. The structures were scaled by 0.994 for PBEsol, which brings the pure host to that functional's own volume. There is no spin–orbit coupling, and no vibration or temperature. Neighbours are listed out to 2.99 Å, or to 1.22 times the nearest one's distance if that is more.", "known_errors": "No segregation energy has been checked against a measurement. Wider or longer cells moved ten guests' energies by 0.003 eV (3%) on average, and at most by 0.019. A search with about three times the starts, and harder shakes, changed one of 32 cases drawn at random by over 0.01 eV: an interstitial H, by 0.08. None of those guests had a lone pair.", "segregation_energy_on_the_site_nearest_the_fault's_middle_eV": {"r2SCAN": -0.013, "HSE06": -0.009, "PBEsol": -0.013}, "agreement": "A method is within 0.01 of zero, so the sign is unsure. They span 0.004, or 34% of their mean size.", "sites": [{"height_ang": 1.23, "segregation_energy_eV": {"r2SCAN": -0.013, "HSE06": -0.009, "PBEsol": -0.013}, "r2SCAN": {"without_the_guest": {"stacking": "hexagonal", "neighbours_ang": "3 Zn at 2.454, 1 Zn at 2.459", "bader_charge_e": -0.84}, "neighbours_ang": "3 Zn at 2.697, 1 Zn at 2.711", "move_off_the_site_ang": 0.0, "bader_charge_e": -0.59, "gap_on_a_mesh_that_misses_the_band_edges_eV": 2.34}}, {"height_ang": -2.05, "segregation_energy_eV": {"r2SCAN": 0.003, "HSE06": 0.005, "PBEsol": 0.003}, "r2SCAN": {"without_the_guest": {"stacking": "cubic", "neighbours_ang": "4 Zn at 2.455", "bader_charge_e": -0.84}, "neighbours_ang": "3 Zn at 2.699, 1 Zn at 2.708", "move_off_the_site_ang": 0.0, "bader_charge_e": -0.59, "gap_on_a_mesh_that_misses_the_band_edges_eV": 2.33}}, {"height_ang": 4.5, "segregation_energy_eV": {"r2SCAN": 0.0}, "r2SCAN": {"without_the_guest": {"stacking": "cubic", "neighbours_ang": "4 Zn at 2.454", "bader_charge_e": -0.84}, "neighbours_ang": "3 Zn at 2.695, 1 Zn at 2.711", "move_off_the_site_ang": 0.0, "bader_charge_e": -0.59, "gap_on_a_mesh_that_misses_the_band_edges_eV": 2.34}}, {"height_ang": -5.32, "segregation_energy_eV": {"r2SCAN": 0.006}, "r2SCAN": {"without_the_guest": {"stacking": "cubic", "neighbours_ang": "4 Zn at 2.454", "bader_charge_e": -0.84}, "neighbours_ang": "3 Zn at 2.696, 1 Zn at 2.706", "move_off_the_site_ang": 0.0, "bader_charge_e": -0.59, "gap_on_a_mesh_that_misses_the_band_edges_eV": 2.33}}, {"height_ang": 7.77, "role": "the reference", "stands_at_eV": 0.0, "r2SCAN": {"without_the_guest": {"stacking": "cubic", "neighbours_ang": "4 Zn at 2.454", "bader_charge_e": -0.84}, "neighbours_ang": "3 Zn at 2.696, 1 Zn at 2.707", "move_off_the_site_ang": 0.0, "bader_charge_e": -0.59, "gap_on_a_mesh_that_misses_the_band_edges_eV": 2.33}}], "clean_fault_r2SCAN": {"energy_mJ_per_m2": 9.2, "expansion_along_the_normal_ang": 0.012, "volume_for_each_site_ang3": 22.76}, "perfect_crystal_r2SCAN": {"space_group": "F-43m (216)", "unstrained_cell_to_which_the_indices_refer": {"a_ang": 5.667, "b_ang": 5.667, "c_ang": 5.667, "alpha": 90.0, "beta": 90.0, "gamma": 90.0}, "bulk_modulus_at_fixed_shape_and_sites_GPa": 65, "unstrained_gap_eV": 1.88}, "structures_r2SCAN": {"about": "The atoms are those nearest the guest, in Å from it, with z along the fault's normal.", "cell_ang": [[12.021, -6.94, 0.0], [0.0, 13.88, 0.0], [0.0, 0.0, 32.739]], "at_a_height_of_1.23_ang": ["Br 0.000 0.000 0.000", "Zn 2.201 1.270 0.902", "Zn 0.000 -2.542 0.902", "Zn -2.201 1.270 0.902", "Zn 0.000 0.000 -2.711", "Se 1.996 3.491 -0.011", "Se 4.022 -0.017 -0.011", "Se -2.026 -3.475 -0.011", "Se 2.026 -3.475 -0.011", "Se -4.022 -0.017 -0.011", "Se -1.996 3.492 -0.011", "Se 1.999 1.154 3.296", "Se 0.000 -2.308 3.296", "Se -1.999 1.154 3.296", "Se 2.025 1.169 -3.288", "Se 0.000 -2.338 -3.288", "Se -2.024 1.169 -3.288"], "at_the_reference": ["Br 0.000 0.000 0.000", "Zn 2.200 1.270 0.903", "Zn 0.000 -2.540 0.903", "Zn -2.200 1.270 0.903", "Zn 0.000 0.000 -2.707", "Se 1.999 3.490 -0.013", "Se 4.022 -0.014 -0.013", "Se -2.023 -3.476 -0.013", "Se 2.023 -3.476 -0.013", "Se -4.022 -0.015 -0.013", "Se -1.998 3.490 -0.013", "Se 1.999 1.154 3.297", "Se 0.000 -2.308 3.297", "Se -1.999 1.154 3.297", "Se -2.024 -1.169 -3.280", "Se 0.000 2.337 -3.280", "Se 2.025 -1.169 -3.280"]}, "run_times": ["r²SCAN relaxation of the perfect crystal, in the DFT code (2 atoms): 9 s on 8 vCPUs (AMD EPYC).", "r²SCAN relaxation of a fault, with single points of it and of the perfect crystal, in the DFT code, 2 runs (20 to 44 atoms): 309 to 900 s each on 16 vCPUs (Intel Xeon).", "a search of a guest's sites and forms on the learned potential PET-MAD (240 atoms): 57 s on 16 vCPUs (Intel Xeon).", "r²SCAN runs of the wide cell without a guest, in the DFT code, 2 runs (240 atoms): 105 to 770 s each on 16 vCPUs (AMD EPYC, Intel Xeon).", "r²SCAN relaxation and single point of a guest at one site, in the DFT code, 5 runs (240 atoms): 903 to 2,109 s each on 16 vCPUs (AMD EPYC, Intel Xeon).", "HSE06 single points on r²SCAN's structures, in the DFT code (240 atoms): 107 s on one H100.", "PBEsol search for the perfect crystal's volume, in the DFT code (2 atoms): 4 s on 8 vCPUs (AMD EPYC).", "PBEsol single points on r²SCAN's structures, in the DFT code, 3 runs (240 atoms): 377 to 455 s each on 16 vCPUs (AMD EPYC 9755, Intel Xeon 6975P-C)."]}